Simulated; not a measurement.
{"film": "amorphous In–Zn oxide (In:Zn = 1:3)", "defect": "an added H₂ molecule", "series": "H₂ molecules in amorphous In–Zn oxide (In:Zn = 1:3), from site to site", "method": "Plane-wave PAW DFT in our DFT code, at the one k-point (¼, ¼, ¼) and at the film's own fixed lattice. r²SCAN found the structures, with the middle of a smooth cutoff at 330 eV in the searches and then at 540 eV. HSE06, DD-PBE0 and HISS are single points at those structures, at 510 eV. DD-PBE0 has 1/ε∞ = 0.252 of exact exchange, by the film's calculated ε∞, and HISS is a double range-separated hybrid. An even number of electrons was relaxed without spin, and then tested for a lower magnetic state in r²SCAN, but in the hybrids only at saddles with a narrow gap. \"HSE06, relaxed\" is no single point, but has each structure converged again in HSE06. At each charge DFT relaxed starting structures about the site, and for a full shell that stayed there a learned potential proposed more. The lowest form at the site was taken, which needn't be the lowest in the cell. Where hops were searched, it then settled, step by step, into any lower minimum that it reaches with its electrons kept, either over less than 0.2 eV or, if that minimum is no hop away, by a way no higher than its lowest hop. Values are for the settled form unless they say otherwise. Only intact H₂ was searched, and a split pair may lie lower. Its turning is treated as a harmonic vibration, which is crude in a wide void. A hop moves an O or H by over 1.5 Å to another site, or changes what an H is bonded to. It keeps any trapped electrons at every minimum and saddle on its way, and in r²SCAN has a barrier back of at least 0.15 eV. Its barrier is r²SCAN's highest saddle over the start, with no zero-point energy or correction for images. Where it has several, those within 0.1 eV of that one were tested too, and some lower ones, as where its prefactor is large. Its rate adds the waiting time over any of them that lengthens the wait by a quarter or more in some method. An untested one may still be the slowest. A rate is along that one way, and counts no time in any minimum but the start. A hop's end may fall further. A single hop may be undone, so these aren't the activation energies of diffusion. Climbing-image nudged elastic bands (NEBs) ran towards the likeliest neighbouring minima. A saddle was sought at each hump, and any that converged was relaxed down both sides, until saddles, or NEBs with no hump, joined the two ends, or a few rounds had run. The lowest hops found are given, with each sort of end in turn. Rates are from harmonic transition-state theory with quantum modes and no thermal expansion, times Skodje and Truhlar's tunnelling factor for a parabolic barrier. A prefactor is one saddle's rate divided by exp(−barrier/kT), so it includes the zero-point energy, which the barrier leaves out. Every method's rate has r²SCAN's prefactor, in which any other mode within 15 cm⁻¹ of zero counts as 15. The modes are the whole cell's, at the lower cutoff. Structures and charges are r²SCAN's. In, Ga and Zn count as bonded to O within 2.65, 2.35 and 2.5 Å, and to H within 2.45, 2.2 and 2.25. A bond to O is broken or made if it passes that by 0.15 Å on both sides. Coordinates are in Å from the O, the vacant site, the H or the middle of two H.", "film's_making": "The film is modelled by 7 cubic, periodic and stoichiometric cells of 153 atoms, with no surface and no hydrogen of their own. A learned potential cooled each from a melt, at 30 K/ps from 1,900 to 700 K, at no pressure. Most compositions were cooled more slowly, but those like this one then tend to crystallise. 3 more of this film's cells were dropped for beginning to crystallise. r²SCAN relaxed the cells to zero pressure, though a cube keeps a shear stress of about 1 GPa, and aged them: it put a vacancy (neutral, and +2) or a proton at each O, or a hydride beside each metal atom, relaxed, undid that and relaxed again, and kept any form that was over 0.04 eV lower with no O–O or metal–metal bond. A wider search can still find lower ones. A sputtered or ALD film isn't made so, and its structure may differ.", "known_errors": "At 34 sites r²SCAN's search was repeated with twice the effort and another seed. Of their 50 lowest barriers, 37 stayed within 0.05 eV. The rest moved by a median of 24%, and three several-fold, mostly as the defect began in another form. At the full cutoff and with opposite finite differences, 12 hops' r²SCAN prefactors moved by 0.08 of a decade (root mean square; 20%), but the harmonic approximation itself wasn't tested. Converged again in cells eight times as large, in r²SCAN at the lower cutoff, 61 barriers moved by 0.10 eV (root mean square; 12% of their mean), and most where the defect rearranges the film widely. Nine more had saddles whose filled level lay over r²SCAN's conduction edge or within 0.3 eV of it, and at least four of those ionised. Even with their electrons kept at the defect, the nine fell by 25% on average (17% in HSE06 at those structures), and two by over 75%. At the same structures, 31 r²SCAN barriers differed in VASP by 0.05 eV (root mean square; 6%). Against the RPA at the same structures, 36 barriers of defects with H were on average 12% lower in r²SCAN, and 7 to 8% in HSE06 and DD-PBE0, while HISS's scattered by 12%. For 24 of bare vacancies, the root mean square difference was 5% in HSE06 and DD-PBE0, 10% in r²SCAN and 14% in HISS.", "lab_check": "We found no measured barrier or rate that is known to be this defect's, so these values are unchecked. Models of films' anneals and transistors' drift that were built on like calculations have missed their tests against measurements.", "cell": {"atoms": "In18 Zn54 O81", "side_Å": 12.42, "film's_density_g/cm³": 6.03}, "site": "cell 7, site 84, an O that was chosen beside its cell's widest void", "charges": [{"charge": "0", "start": {"hydrogen_is": "H₂", "hydrogen": [{"nearest_O_Å": 2.569, "other_H_Å": 0.749, "Bader_charge_e": -0.04}, {"nearest_O_Å": 2.374, "other_H_Å": 0.749, "Bader_charge_e": 0.02}]}, "search": "99 relaxations at neighbouring places, 63 NEBs and 68 saddles", "ionising": "It can give electrons to the conduction band, as it becomes two hydroxyls. In r²SCAN the lowest such way found has its top 1.90 eV over the start. That is only an upper bound, and has no rate, since the band lies well over its true edge at this k-point.", "hops": [{"hop": "from H₂ to one H on metal and a hydroxyl", "saddles_on_the_way": 1, "H_moves_Å": [0.92, 1.29], "film's_change": {"furthest_move": "Zn by 0.42 Å"}, "saddle": {"its_unstable_mode_moves_most": "H", "hydrogen": [{"nearest_O_Å": 2.224, "its_metals": "Zn at 1.82 Å (4 O)", "other_H_Å": 1.01, "Bader_charge_e": -0.42}, {"nearest_O_Å": 1.217, "next_O_Å": 2.61, "between_those_O_Å": 3.2, "nearest_O's_metals": "Zn at 1.97 Å (4 O), Zn at 2.05 Å (4 O), Zn at 2.09 Å (4 O), Zn at 2.15 Å (4 O)", "other_H_Å": 1.01, "Bader_charge_e": 0.42}], "atoms_within_3.5_Å_of_the_moving_H_xyz": "H 0.00 0.00 0.00; H -0.09 0.25 0.97; O 0.12 -0.40 -1.14; Zn 1.62 0.78 1.30; Zn -0.74 -2.19 -0.32; Zn -0.90 0.92 -2.20; Zn 2.16 -0.36 -1.31; O 1.07 2.37 0.15; O -2.04 1.72 -0.75; O 2.68 -0.79 0.47; Zn -0.89 2.71 0.64; O -2.50 -1.64 0.01; Zn -3.01 -0.09 -0.92; Zn 0.37 -1.61 -2.83; O 0.74 -3.17 0.45; O 1.36 -0.43 2.99", "imaginary_wavenumber_cm⁻¹": 775}, "end": {"hydrogen_is": "one H on metal and a hydroxyl", "hydrogen": [{"nearest_O_Å": 2.451, "its_metals": "Zn at 1.79 Å (4 O), Zn at 1.82 Å (4 O)", "other_H_Å": 1.67, "Bader_charge_e": -0.47}, {"nearest_O_Å": 0.986, "next_O_Å": 2.56, "between_those_O_Å": 2.95, "nearest_O's_metals": "Zn at 2.03 Å (4 O), Zn at 2.08 Å (4 O), Zn at 2.20 Å (4 O), Zn at 2.30 Å (4 O)", "other_H_Å": 1.67, "Bader_charge_e": 0.57}]}, "end_over_the_start_eV": {"r²SCAN": 0.39, "HSE06": 0.28, "DD-PBE0": 0.28, "HISS": 0.26, "HSE06, relaxed": 0.28}, "barrier_eV": {"r²SCAN": 0.59, "HSE06": 0.57, "DD-PBE0": 0.58, "HISS": 0.63, "HSE06, relaxed": 0.57}, "barrier's_range_across_methods": {"eV": 0.06, "percent_of_their_mean": 10}, "zero-point_change_eV": -0.03, "rates": {"100 °C": {"prefactor_THz": 9.7, "log10_of_the_rate_per_second": {"r²SCAN": 5.0, "HSE06": 5.3, "DD-PBE0": 5.2, "HISS": 4.4, "HSE06, relaxed": 5.3}, "range_in_decades": 0.8, "H's_rate_over_D's": 2.9}, "250 °C": {"prefactor_THz": 4.4, "log10_of_the_rate_per_second": {"r²SCAN": 7.0, "HSE06": 7.1, "DD-PBE0": 7.1, "HISS": 6.6, "HSE06, relaxed": 7.1}, "range_in_decades": 0.6, "H's_rate_over_D's": 2.4}, "400 °C": {"prefactor_THz": 2.8, "log10_of_the_rate_per_second": {"r²SCAN": 8.0, "HSE06": 8.2, "DD-PBE0": 8.1, "HISS": 7.7, "HSE06, relaxed": 8.2}, "range_in_decades": 0.5, "H's_rate_over_D's": 2.2}}}, {"hop": "from H₂ to one H on metal and a hydroxyl", "saddles_on_the_way": 2, "H_moves_Å": [0.81, 1.16], "film's_change": {"furthest_move": "Zn by 0.76 Å", "move_over_0.5_Å": "1 Zn and 2 O", "bonds_broken": "1 In–O and 1 Zn–O", "bonds_made": "1 Zn–O"}, "saddle": {"its_unstable_mode_moves_most": "H", "hydrogen": [{"nearest_O_Å": 2.264, "its_metals": "Zn at 1.94 Å (4 O)", "other_H_Å": 1.026, "Bader_charge_e": -0.42}, {"nearest_O_Å": 1.239, "next_O_Å": 2.69, "between_those_O_Å": 3.1, "nearest_O's_metals": "Zn at 1.93 Å (4 O), Zn at 1.96 Å (4 O), Zn at 2.01 Å (4 O)", "other_H_Å": 1.026, "Bader_charge_e": 0.4}], "atoms_within_3.5_Å_of_the_moving_H_xyz": "H 0.00 0.00 0.00; H 0.61 0.72 0.41; O -0.69 -0.87 -0.55; Zn 0.87 -1.78 -1.29; Zn -1.54 0.22 -1.89; Zn -1.48 -1.80 1.05; Zn 0.59 2.57 -0.17; O -0.54 1.99 -1.74; O 1.64 -0.20 -2.20; Zn -2.21 1.63 0.67; O -2.36 -0.10 1.63; O 0.25 -2.31 1.79; Zn 1.06 -0.73 2.74; O -0.86 2.75 1.25; O 2.75 -0.16 1.95; Zn 0.64 1.16 -3.12; Zn 3.29 0.99 0.39", "imaginary_wavenumber_cm⁻¹": 944}, "end": {"hydrogen_is": "one H on metal and a hydroxyl", "hydrogen": [{"nearest_O_Å": 2.539, "its_metals": "Zn at 1.75 Å (4 O), Zn at 1.83 Å (4 O)", "other_H_Å": 1.985, "Bader_charge_e": -0.47}, {"nearest_O_Å": 0.98, "next_O_Å": 2.71, "between_those_O_Å": 2.82, "nearest_O's_metals": "Zn at 1.99 Å (4 O), Zn at 2.01 Å (4 O), Zn at 2.13 Å (4 O)", "other_H_Å": 1.985, "Bader_charge_e": 0.57}]}, "end_over_the_start_eV": {"r²SCAN": 0.38, "HSE06": 0.31, "DD-PBE0": 0.31, "HISS": 0.37, "HSE06, relaxed": 0.31}, "barrier_eV": {"r²SCAN": 0.68, "HSE06": 0.7, "DD-PBE0": 0.7, "HISS": 0.83, "HSE06, relaxed": 0.7}, "barrier's_range_across_methods": {"eV": 0.15, "percent_of_their_mean": 20}, "zero-point_change_eV": -0.06, "rates": {"100 °C": {"prefactor_THz": 43.0, "log10_of_the_rate_per_second": {"r²SCAN": 4.5, "HSE06": 4.2, "DD-PBE0": 4.2, "HISS": 2.5, "HSE06, relaxed": 4.2}, "range_in_decades": 2.0, "H's_rate_over_D's": 3.6}, "250 °C": {"prefactor_THz": 15.0, "log10_of_the_rate_per_second": {"r²SCAN": 6.6, "HSE06": 6.5, "DD-PBE0": 6.4, "HISS": 5.2, "HSE06, relaxed": 6.5}, "range_in_decades": 1.4, "H's_rate_over_D's": 2.8}, "400 °C": {"prefactor_THz": 8.6, "log10_of_the_rate_per_second": {"r²SCAN": 7.8, "HSE06": 7.7, "DD-PBE0": 7.7, "HISS": 6.8, "HSE06, relaxed": 7.7}, "range_in_decades": 1.1, "H's_rate_over_D's": 2.4}}}, {"hop": "H₂ moves to another place", "saddles_on_the_way": 3, "H_moves_Å": [5.04, 4.9], "film's_change": {"furthest_move": "Zn by 0.73 Å", "move_over_0.5_Å": "1 Zn and 2 O", "bonds_broken": "1 In–O and 1 Zn–O", "bonds_made": "1 Zn–O"}, "saddle": {"its_unstable_mode_moves_most": "H", "hydrogen": [{"nearest_O_Å": 1.943, "its_metals": "Zn at 1.82 Å (4 O), Zn at 2.16 Å (3 O)", "other_H_Å": 0.764, "Bader_charge_e": 0.0}, {"nearest_O_Å": 1.935, "its_metals": "Zn at 1.89 Å (4 O), Zn at 2.08 Å (3 O), Zn at 2.24 Å (4 O)", "other_H_Å": 0.764, "Bader_charge_e": -0.02}], "atoms_within_3.5_Å_of_the_moving_H_xyz": "H 0.00 0.00 0.00; H -0.52 0.45 -0.34; Zn 0.86 0.14 -1.60; O 1.21 -1.43 -0.51; O -0.23 -0.06 2.07; Zn -0.20 1.77 1.23; Zn -1.93 -0.31 1.22; Zn 0.66 -1.79 1.30; O -1.90 1.63 0.33; O -1.06 0.37 -2.39; O -2.24 -1.81 -0.05; O 1.66 2.03 -1.33; Zn -1.88 -1.36 -2.01; Zn -2.09 1.82 -1.64; O 1.31 2.77 1.64", "imaginary_wavenumber_cm⁻¹": 193}, "end": {"hydrogen_is": "H₂", "hydrogen": [{"nearest_O_Å": 2.381, "other_H_Å": 0.749, "Bader_charge_e": -0.04}, {"nearest_O_Å": 2.184, "other_H_Å": 0.749, "Bader_charge_e": 0.02}]}, "end_over_the_start_eV": {"r²SCAN": 0.04, "HSE06": 0.07, "DD-PBE0": 0.07, "HISS": 0.11, "HSE06, relaxed": 0.07}, "barrier_eV": {"r²SCAN": 1.62, "HSE06": 1.63, "DD-PBE0": 1.63, "HISS": 1.75, "HSE06, relaxed": 1.63}, "barrier's_range_across_methods": {"eV": 0.13, "percent_of_their_mean": 8}, "zero-point_change_eV": 0.04, "other_saddles_that_slow_it": [{"over_r²SCAN's_highest_eV": {"r²SCAN": -0.05, "HSE06": -0.04, "DD-PBE0": -0.04, "HISS": -0.04}, "imaginary_wavenumber_cm⁻¹": 190, "zero-point_change_eV": 0.03, "prefactor_THz": {"100 °C": 2.1, "250 °C": 2.5, "400 °C": 2.7}}], "rates": {"100 °C": {"prefactor_THz": 1.2, "log10_of_the_rate_per_second": {"r²SCAN": -9.9, "HSE06": -10.0, "DD-PBE0": -10.0, "HISS": -11.6, "HSE06, relaxed": -10.0}, "range_in_decades": 1.7, "H's_rate_over_D's": 0.8}, "250 °C": {"prefactor_THz": 1.6, "log10_of_the_rate_per_second": {"r²SCAN": -3.5, "HSE06": -3.6, "DD-PBE0": -3.6, "HISS": -4.8, "HSE06, relaxed": -3.6}, "range_in_decades": 1.2, "H's_rate_over_D's": 1.0}, "400 °C": {"prefactor_THz": 1.8, "log10_of_the_rate_per_second": {"r²SCAN": 0.0, "HSE06": -0.1, "DD-PBE0": -0.1, "HISS": -1.0, "HSE06, relaxed": -0.1}, "range_in_decades": 1.0, "H's_rate_over_D's": 1.1}}, "notes": ["Its rates, and H's over D's (in r²SCAN), count the other saddle given too, while the barrier and the prefactor beside them are those of r²SCAN's highest alone. A height over it is from single points at both saddles, as the search left them, with spin tested only at a narrow gap. Relaxed HSE06 takes HSE06's."]}]}], "note_on_the_runs": "A run of rough relaxations has up to four, with the time of all and the steps of the longest.", "run_times": ["rough r²SCAN relaxations of a search, in our DFT code, 27 runs (155 atoms): 72 to 621 s each on 8 vCPUs (AMD EPYC).", "rough r²SCAN bands, with their saddles and descents, in our DFT code, 63 runs (155 atoms): 96 to 3,400 s each on 8 vCPUs (AMD EPYC, Intel Xeon).", "r²SCAN saddle search and single point, in our DFT code, 4 runs (155 atoms): 201 to 441 s each on 8 vCPUs (AMD EPYC, Intel Xeon).", "single points in HSE06, DD-PBE0, HISS, with the search for lower states, in our DFT code, 4 runs (155 atoms): 548 to 981 s each on 16 vCPUs (AMD EPYC, Intel Xeon).", "HSE06 saddle search and single point, in our DFT code, 3 runs (155 atoms): 682 to 743 s each on 16 vCPUs (AMD EPYC, Intel Xeon).", "r²SCAN relaxation and single point, in our DFT code, 3 runs (155 atoms): 144 to 223 s each on 8 vCPUs (AMD EPYC, Intel Xeon).", "HSE06 relaxation and single point, in our DFT code, 3 runs (155 atoms): 311 to 487 s each on 16 vCPUs (AMD EPYC, Intel Xeon).", "the whole cell's rough r²SCAN force constants, by finite differences, in our DFT code, 4 runs (155 atoms): 155 to 184 s each on one H100.", "single points in HSE06, DD-PBE0, HISS, with the search for lower states, in our DFT code, 2 runs (155 atoms): 39 s each on one H100.", "the whole cell's rough r²SCAN force constants, by finite differences, in our DFT code (155 atoms): 18,272 s on 4 vCPUs (Intel Xeon).", "single points in r²SCAN, HSE06, DD-PBE0, HISS, with the search for lower states, in our DFT code, 2 runs (155 atoms): 38 to 39 s each on one H100."]}